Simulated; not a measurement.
{"material": "Pmn2₁ Ag₃AsS₄(010) on P2₁/c La₂SiO₅(10-1)", "family": "junctions of semiconductors and insulators", "design": {"substrate": "La2SiO5", "film": "Ag3AsS4", "fit": 1}, "method": "One abrupt interface between two stoichiometric slabs in vacuum, at 0 K, with the film strained to the substrate. Indices are on the axes of each space group's standard setting. Each crystal was relaxed beforehand in r²SCAN+rVV10 in VASP. The learned potential PET-MAD ranked its faces and endings, and with D3 chose the arrangement, and but for magnetic metals and some other magnets set the film's thinning and inner displacements and each slab's far face, which DFT holds as they are. r²SCAN+rVV10 in our DFT code (PAW, 480 eV, dipole correction) relaxed up to 6 Å on each side of the interface, and the same atoms of each slab alone, for up to three pairs of endings. The values are those of the pair with the highest work of separation less the cost of its two cuts, which is the potential's less what the bare slabs gain in DFT. Band edges are those of the unstrained bulk crystals in HSE06, plus any spin–orbit shift from r²SCAN in VASP, lined up by the atoms' potentials in each slab's middle, and followed to the interface along any field there.", "check_against_measurements": {"summary": "The valence offsets were compared with published measurements on 103 pairs, whatever face was measured, and the conduction offsets on 40, many of them derived from measured gaps. They were 0.91 and 0.93 eV off (root mean square). Half of the valence offsets were within 0.38 eV, but 19 missed by over 1 eV, and the worst by 3.9 eV. Sorted afterwards, those with a face that is said to be made neutral by a partly filled plane, or with a warning of a field, did no better than predicting no change, and those with a gap of over 6 eV were about 1.2 eV off. The work and the dipole are unchecked. About a fifth of the library was added after this comparison: most of its magnets, ordered alloys and semimetals, every crystal of over 24 atoms, and those with Pr, Nd or a noble gas.", "properties": {"valence offset": {"bar": "missed, with a mean error in a change of 0.92 eV, against a bar of 0.35 and 1.76 for predicting no change", "least_change_taken_as_resolved": "0.95 eV"}, "conduction offset": {"bar": "missed, with a mean error in a change of 0.70 eV, against a bar of 0.35 and 1.42 for predicting no change", "least_change_taken_as_resolved": "0.95 eV"}}}, "warnings": ["Only those faces of La₂SiO₅ that have small cells were tried, so it may have one of lower energy.", "Nothing tests how far the two crystals would react in time, or whether this interface could be grown. Other faces, endings or oxygen contents can give very different values."], "substrate": {"formula": "La2SiO5", "space_group": "P2_1/c", "lattice_lengths_A": [9.279, 7.502, 7.012], "face": "(10-1)", "cells_in_the_ending": 1, "outer_planes_before_relaxing": "O₂, O₃ at 0.4 Å, La₂Si at 1.0 Å, La₂Si at 1.3 Å", "on_the_relaxed_bare_face": "each element's outermost atom lies at a depth of 0.0 Å for O, 0.9 Å for La and 1.0 Å for Si", "hse06_gap_eV": 6.24, "r2scan_rvv10_gap_without_spin_orbit_coupling_eV": 5.07, "spin_orbit_coupling_included": true, "bare_ionisation_energy_eV": 6.97, "bare_electron_affinity_eV": 0.73}, "film": {"formula": "Ag3AsS4", "space_group": "Pmn2_1", "lattice_lengths_A": [7.725, 6.966, 6.558], "face": "(010)", "cells_in_the_ending": 1, "outer_planes_before_relaxing": "S₂, Ag₂ at 0.3 Å, AgAsS at 1.2 Å, S at 1.7 Å", "on_the_relaxed_bare_face": "each element's outermost atom lies at a depth of 0.0 Å for S, 1.0 Å for Ag and 1.1 Å for As", "note": "The lattice lengths are the unstrained crystal's, and the bare levels the strained film's.", "hse06_gap_eV": 1.59, "r2scan_rvv10_gap_without_spin_orbit_coupling_eV": 0.87, "spin_orbit_coupling_included": true, "bare_ionisation_energy_eV": 6.25, "bare_electron_affinity_eV": 4.66}, "fit": "3 cells of Ag₃AsS₄(010) on 2 of La₂SiO₅(10-1), with [100] along [010], in 145.3 Å² and 384 atoms; the film is strained by −1.6% and −2.9% in the plane and +2.6% along its normal", "values": {"valence_offset_eV": 1.35, "conduction_offset_eV": -3.3, "work_of_separation_J_per_m2": 0.44, "shortest_distance_across_A": 2.26, "interface_dipole_eV": 0.63, "alignment": "straddling (type I), with the lower conduction edge in Ag₃AsS₄ and the higher valence edge in Ag₃AsS₄"}, "standard_errors": {}, "definitions": {"valence_offset_eV": "The film's valence edge less the substrate's.", "conduction_offset_eV": "The film's conduction edge less the substrate's.", "work_of_separation_J_per_m2": "The energy to part the interface into two relaxed slabs, with the film still strained.", "shortest_distance_across_A": "The shortest distance between an atom of the substrate and one of the film.", "interface_dipole_eV": "How far joining raises the film's levels against the substrate's, from where a common vacuum level puts them."}, "search": ["the learned potential PET-MAD, with D3's dispersion, relaxed 32 placings, and has a work of separation of 0.47 J/m² for this one", "La₂SiO₅ ends, before relaxing and in one cell of its face, in O₂, O₃ at 0.4 Å, La₂Si at 1.0 Å, La₂Si at 1.3 Å", "Ag₃AsS₄ ends, before relaxing and in one cell of its face, in S₂, Ag₂ at 0.3 Å, AgAsS at 1.2 Å, S at 1.7 Å"], "other_endings": [], "bonding": "shortest distance across 2.26 Å (Ag–O, the film's atom first); contacts within 1.17 times their covalent radii and 0.7 Å of both atoms' shortest: Ag–O 2.1 per nm² at 2.26–2.37 Å, S–La 2.8 per nm² at 3.06–3.25 Å, Ag–La 0.7 per nm² at 3.71 Å", "structure": {"cell_A": [[7.502, 0.0, 0.0], [0.0, 19.363, 0.0], [0.0, 0.0, 60.48]], "symbols": "O O O O O La La Si Si La La O O O O O O O O O O La La Si Si La La O O O O O O O O O O La La Si Si La La O O O O O O O O O O La La Si Si La La O O O O O O O O O O La La Si Si La La O O O O O O O O O O La La Si Si La La O O O O O O O O O O La La Si Si La La O O O O O O O O O O La La Si Si La La O O O O O O O O O O La La Si Si La La O O O O O O O O O O La La Si Si La La O O O O O O O O O O La La Si Si La La O O O O O O O O O O La La Si Si La La O O O O O S S Ag Ag As S Ag S S Ag S As Ag Ag S S S S Ag Ag As S Ag S S Ag S As Ag Ag S S S S Ag Ag As S Ag S S Ag S As Ag Ag S S S S Ag Ag As S Ag S S Ag S As Ag Ag S S S S Ag Ag As S Ag S S Ag S As Ag Ag S S S S Ag Ag As S Ag S S Ag S As Ag Ag S S S S Ag Ag As S Ag S S Ag S As Ag Ag S S S S Ag Ag As S Ag S S Ag S As Ag Ag S S S S Ag Ag As S Ag S S Ag S As Ag Ag S S S S Ag Ag As S Ag S S Ag S As Ag Ag S S S S Ag Ag As S Ag S S Ag S As Ag Ag S S S S Ag Ag As S Ag S S Ag S As Ag Ag S S", "substrate_atoms": 192, "positions_from_the_learned_potential_A": [[0.63, 5.78, 6.98], [3.93, 2.33, 7.26], [2.77, 9.48, 7.41], [5.67, 4.46, 7.53], [6.58, 9.47, 7.64], [2.7, 4.43, 7.82], [0.91, 8.07, 7.9], [6.99, 5.23, 8.02], [3.11, 1.22, 8.12], [4.74, 8.19, 8.32], [6.19, 2.09, 8.3], [2.89, 6.65, 8.6], [1.83, 2.0, 8.72], [6.57, 6.59, 8.87], [0.35, 4.16, 8.93], [4.26, 0.77, 9.23], [3.22, 4.27, 10.1], [7.19, 0.87, 10.4], [0.99, 8.15, 10.4], [5.61, 2.99, 10.57], [4.7, 7.98, 10.66], [1.1, 2.95, 10.91], [2.81, 6.58, 11.05], [4.33, 3.73, 11.2], [0.56, 9.49, 11.27], [6.57, 6.62, 11.41], [4.9, 0.58, 11.54], [0.97, 5.25, 11.81], [1.84, 0.55, 11.9], [4.74, 5.08, 12.03], [3.47, 2.67, 12.1], [6.97, 8.92, 12.36], [0.53, 2.81, 13.29], [4.03, 9.06, 13.55], [2.76, 6.65, 13.62], [5.65, 1.49, 13.76], [6.55, 6.49, 13.84], [2.6, 1.5, 14.13], [0.94, 5.1, 14.24], [6.92, 2.26, 14.37], [3.17, 8.0, 14.46], [4.69, 5.16, 14.59], [6.35, 8.77, 14.71], [2.8, 3.77, 14.99], [1.89, 8.77, 15.08], [6.51, 3.61, 15.21], [0.28, 1.21, 15.28], [4.28, 7.45, 15.54], [3.22, 1.35, 16.48], [7.22, 7.59, 16.74], [0.99, 5.19, 16.81], [5.61, 0.03, 16.94], [4.7, 5.03, 17.02], [1.15, 0.03, 17.31], [2.82, 3.64, 17.43], [4.34, 0.79, 17.56], [0.58, 6.54, 17.65], [6.57, 3.7, 17.78], [4.91, 7.3, 17.89], [0.95, 2.31, 18.18], [1.86, 7.31, 18.26], [4.74, 2.14, 18.4], [3.47, 9.42, 18.47], [6.97, 5.98, 18.73], [0.53, 9.56, 19.66], [4.02, 6.1, 19.92], [2.78, 3.7, 19.99], [5.64, 8.27, 20.11], [6.54, 3.55, 20.19], [2.6, 8.22, 20.5], [0.94, 2.16, 20.62], [6.93, 8.99, 20.74], [3.16, 5.05, 20.83], [4.7, 2.22, 21.01], [6.36, 5.82, 21.11], [2.82, 0.81, 21.35], [1.86, 5.79, 21.42], [6.52, 0.63, 21.62], [0.28, 7.9, 21.6], [4.25, 4.53, 21.94], [3.25, 7.99, 22.78], [7.08, 4.55, 23.03], [1.02, 2.22, 23.08], [5.64, 6.72, 23.37], [4.63, 2.13, 23.43], [1.25, 6.72, 23.69], [2.8, 0.62, 23.74], [4.37, 7.55, 23.92], [0.5, 3.53, 23.93], [6.6, 0.67, 24.15], [4.83, 4.33, 24.27], [0.94, 8.99, 24.36], [1.74, 4.42, 24.45], [4.76, 8.99, 24.57], [3.49, 6.54, 24.85], [6.93, 2.85, 24.96], [0.63, 15.47, 6.98], [3.93, 12.01, 7.26], [2.77, 19.16, 7.41], [5.67, 14.14, 7.53], [6.58, 19.15, 7.64], [2.7, 14.11, 7.82], [0.91, 17.75, 7.9], [6.99, 14.91, 8.02], [3.11, 10.9, 8.12], [4.74, 17.87, 8.32], [6.19, 11.77, 8.3], [2.89, 16.33, 8.6], [1.83, 11.68, 8.72], [6.57, 16.27, 8.87], [0.35, 13.84, 8.93], [4.26, 10.45, 9.23], [3.22, 13.95, 10.1], [7.19, 10.56, 10.4], [0.99, 17.84, 10.4], [5.61, 12.68, 10.57], [4.7, 17.66, 10.66], [1.1, 12.64, 10.91], [2.81, 16.26, 11.05], [4.33, 13.41, 11.2], [0.56, 19.17, 11.27], [6.57, 16.3, 11.41], [4.9, 10.26, 11.54], [0.97, 14.93, 11.81], [1.84, 10.23, 11.9], [4.74, 14.76, 12.03], [3.47, 12.35, 12.1], [6.97, 18.6, 12.36], [0.53, 12.5, 13.29], [4.03, 18.74, 13.55], [2.76, 16.34, 13.62], [5.65, 11.17, 13.76], [6.55, 16.17, 13.84], [2.6, 11.18, 14.13], [0.94, 14.78, 14.24], [6.92, 11.94, 14.37], [3.17, 17.69, 14.46], [4.69, 14.84, 14.59], [6.35, 18.45, 14.71], [2.8, 13.45, 14.99], [1.89, 18.45, 15.08], [6.51, 13.29, 15.21], [0.28, 10.89, 15.28], [4.28, 17.13, 15.54], [3.22, 11.03, 16.48], [7.22, 17.27, 16.74], [0.99, 14.87, 16.81], [5.61, 9.71, 16.94], [4.7, 14.71, 17.02], [1.15, 9.71, 17.31], [2.82, 13.32, 17.43], [4.34, 10.48, 17.56], [0.58, 16.22, 17.65], [6.57, 13.38, 17.78], [4.91, 16.98, 17.89], [0.95, 11.99, 18.18], [1.86, 16.99, 18.26], [4.74, 11.83, 18.4], [3.47, 19.1, 18.47], [6.97, 15.67, 18.73], [0.53, 19.24, 19.66], [4.04, 15.78, 19.91], [2.8, 13.37, 20.02], [5.68, 17.92, 20.1], [6.56, 13.21, 20.21], [2.6, 17.9, 20.48], [0.95, 11.85, 20.64], [6.94, 18.66, 20.75], [3.2, 14.73, 20.85], [4.7, 11.89, 21.01], [6.44, 15.51, 21.1], [2.81, 10.49, 21.37], [1.91, 15.45, 21.47], [6.54, 10.33, 21.61], [0.35, 17.6, 21.59], [4.32, 14.21, 21.93], [3.22, 17.71, 22.73], [7.26, 14.37, 23.12], [0.98, 11.94, 23.2], [5.74, 16.54, 23.17], [4.66, 11.82, 23.43], [1.31, 16.44, 23.75], [2.8, 10.28, 23.78], [4.43, 17.24, 23.77], [0.56, 13.29, 24.04], [6.6, 10.4, 24.16], [4.86, 14.04, 24.25], [0.97, 18.67, 24.39], [1.84, 14.03, 24.69], [4.73, 18.66, 24.49], [3.65, 16.06, 24.58], [6.89, 12.79, 25.07], [6.84, 7.64, 53.5], [2.82, 7.64, 53.5], [6.47, 9.83, 52.5], [3.19, 9.83, 52.49], [1.08, 13.47, 52.34], [1.08, 11.28, 52.31], [4.83, 7.39, 51.96], [4.83, 11.28, 51.38], [1.09, 7.96, 50.33], [1.08, 10.6, 49.87], [4.83, 8.07, 49.51], [4.83, 10.25, 49.43], [6.99, 13.37, 48.69], [2.68, 13.34, 48.68], [6.57, 10.91, 48.32], [3.08, 10.91, 48.31], [6.83, 7.69, 46.23], [2.82, 7.69, 46.23], [6.43, 10.12, 45.87], [3.24, 10.14, 45.86], [1.08, 13.49, 45.08], [1.08, 11.31, 45.03], [4.83, 7.35, 44.77], [4.85, 11.23, 44.29], [1.09, 8.01, 43.11], [1.08, 10.59, 42.63], [4.82, 8.07, 42.37], [4.83, 10.25, 42.32], [6.99, 13.37, 41.54], [2.68, 13.34, 41.53], [6.57, 10.91, 41.17], [3.08, 10.91, 41.16], [6.83, 7.69, 39.08], [2.82, 7.69, 39.09], [6.43, 10.12, 38.72], [3.24, 10.14, 38.71], [1.08, 13.49, 37.93], [1.08, 11.31, 37.88], [4.83, 7.35, 37.62], [4.85, 11.23, 37.14], [1.09, 8.01, 35.96], [1.08, 10.59, 35.48], [4.82, 8.07, 35.23], [4.83, 10.25, 35.17], [6.99, 13.37, 34.39], [2.68, 13.34, 34.38], [6.57, 10.91, 34.02], [3.08, 10.91, 34.02], [6.83, 7.69, 31.94], [2.82, 7.69, 31.94], [6.24, 10.13, 31.54], [3.23, 10.13, 31.57], [1.07, 13.46, 30.81], [0.99, 11.28, 30.87], [4.85, 7.48, 30.47], [4.69, 11.39, 29.99], [1.16, 7.86, 28.76], [1.27, 10.45, 28.55], [4.33, 8.21, 28.12], [4.65, 10.36, 28.05], [6.9, 13.12, 27.5], [2.47, 13.62, 26.91], [6.61, 10.65, 27.18], [2.98, 11.14, 26.83], [6.84, 1.18, 53.5], [2.82, 1.19, 53.5], [6.47, 3.37, 52.5], [3.19, 3.37, 52.49], [1.08, 7.01, 52.34], [1.08, 4.82, 52.31], [4.83, 0.94, 51.96], [4.83, 4.82, 51.38], [1.09, 1.51, 50.33], [1.08, 4.15, 49.87], [4.83, 1.61, 49.51], [4.83, 3.79, 49.43], [6.99, 6.91, 48.69], [2.68, 6.88, 48.68], [6.57, 4.46, 48.32], [3.08, 4.46, 48.31], [6.83, 1.23, 46.23], [2.82, 1.24, 46.23], [6.43, 3.66, 45.87], [3.24, 3.68, 45.86], [1.08, 7.03, 45.08], [1.08, 4.85, 45.03], [4.83, 0.9, 44.77], [4.85, 4.78, 44.29], [1.09, 1.55, 43.11], [1.08, 4.14, 42.63], [4.82, 1.62, 42.37], [4.83, 3.8, 42.32], [6.99, 6.91, 41.54], [2.68, 6.88, 41.53], [6.57, 4.46, 41.17], [3.08, 4.46, 41.16], [6.83, 1.23, 39.08], [2.82, 1.24, 39.09], [6.43, 3.66, 38.72], [3.24, 3.68, 38.71], [1.08, 7.03, 37.93], [1.08, 4.85, 37.88], [4.83, 0.9, 37.62], [4.85, 4.78, 37.14], [1.09, 1.55, 35.96], [1.08, 4.14, 35.48], [4.82, 1.62, 35.23], [4.83, 3.8, 35.17], [6.99, 6.91, 34.39], [2.68, 6.88, 34.38], [6.57, 4.46, 34.02], [3.08, 4.46, 34.02], [6.83, 1.23, 31.94], [2.82, 1.24, 31.94], [6.34, 3.68, 31.58], [3.22, 3.67, 31.58], [1.09, 6.99, 30.79], [1.04, 4.81, 30.72], [4.81, 0.94, 30.4], [4.75, 4.83, 30.02], [1.15, 1.59, 28.88], [0.98, 4.2, 28.26], [5.3, 1.71, 28.0], [4.86, 3.86, 28.06], [6.48, 7.15, 28.0], [2.62, 6.48, 27.17], [6.44, 4.92, 26.96], [3.06, 4.02, 26.82], [6.84, 14.09, 53.5], [2.82, 14.09, 53.5], [6.47, 16.28, 52.5], [3.19, 16.28, 52.49], [1.08, 0.56, 52.34], [1.08, 17.73, 52.31], [4.83, 13.84, 51.96], [4.83, 17.73, 51.38], [1.09, 14.41, 50.33], [1.08, 17.05, 49.87], [4.83, 14.52, 49.51], [4.83, 16.7, 49.43], [6.99, 0.46, 48.69], [2.68, 0.43, 48.68], [6.57, 17.37, 48.32], [3.08, 17.36, 48.31], [6.83, 14.14, 46.23], [2.82, 14.15, 46.23], [6.43, 16.57, 45.87], [3.24, 16.59, 45.86], [1.08, 0.58, 45.08], [1.08, 17.76, 45.03], [4.83, 13.8, 44.77], [4.85, 17.69, 44.29], [1.09, 14.46, 43.11], [1.08, 17.05, 42.63], [4.82, 14.53, 42.37], [4.83, 16.71, 42.32], [6.99, 0.46, 41.54], [2.68, 0.43, 41.53], [6.57, 17.37, 41.17], [3.08, 17.36, 41.16], [6.83, 14.14, 39.08], [2.82, 14.15, 39.09], [6.43, 16.57, 38.72], [3.24, 16.59, 38.71], [1.08, 0.58, 37.93], [1.08, 17.76, 37.88], [4.83, 13.8, 37.62], [4.85, 17.69, 37.14], [1.09, 14.46, 35.96], [1.08, 17.05, 35.48], [4.82, 14.53, 35.23], [4.83, 16.71, 35.17], [6.99, 0.46, 34.39], [2.68, 0.43, 34.38], [6.57, 17.37, 34.02], [3.08, 17.36, 34.02], [6.83, 14.14, 31.94], [2.82, 14.15, 31.94], [6.38, 16.56, 31.55], [3.37, 16.59, 31.51], [1.08, 0.55, 30.84], [1.11, 17.74, 30.84], [4.83, 14.02, 30.32], [4.93, 17.68, 29.85], [0.99, 14.41, 28.82], [1.08, 16.9, 28.47], [4.68, 14.57, 27.79], [4.76, 16.78, 27.83], [7.27, 19.33, 27.72], [3.15, 0.53, 27.94], [6.61, 17.27, 26.7], [2.95, 17.66, 26.97]], "relaxed_positions_A": [[0.63, 5.78, 6.98], [3.93, 2.33, 7.26], [2.77, 9.48, 7.41], [5.67, 4.46, 7.53], [6.58, 9.47, 7.64], [2.7, 4.43, 7.82], [0.91, 8.07, 7.9], [6.99, 5.23, 8.02], [3.11, 1.22, 8.12], [4.74, 8.19, 8.32], [6.19, 2.09, 8.3], [2.89, 6.65, 8.6], [1.83, 2.0, 8.72], [6.57, 6.59, 8.87], [0.35, 4.16, 8.93], [4.26, 0.77, 9.23], [3.22, 4.27, 10.1], [7.19, 0.87, 10.4], [0.99, 8.15, 10.4], [5.61, 2.99, 10.57], [4.7, 7.98, 10.66], [1.1, 2.95, 10.91], [2.81, 6.58, 11.05], [4.33, 3.73, 11.2], [0.56, 9.49, 11.27], [6.57, 6.62, 11.41], [4.9, 0.58, 11.54], [0.97, 5.25, 11.81], [1.84, 0.55, 11.9], [4.74, 5.08, 12.03], [3.47, 2.67, 12.1], [6.97, 8.92, 12.36], [0.53, 2.81, 13.29], [4.03, 9.06, 13.55], [2.76, 6.65, 13.62], [5.65, 1.49, 13.76], [6.55, 6.49, 13.84], [2.6, 1.5, 14.13], [0.94, 5.1, 14.24], [6.92, 2.26, 14.37], [3.17, 8.0, 14.46], [4.69, 5.16, 14.59], [6.35, 8.77, 14.71], [2.8, 3.77, 14.99], [1.89, 8.77, 15.08], [6.51, 3.61, 15.21], [0.28, 1.21, 15.28], [4.28, 7.45, 15.54], [3.22, 1.35, 16.48], [7.22, 7.59, 16.74], [0.99, 5.19, 16.81], [5.61, 0.03, 16.94], [4.7, 5.03, 17.02], [1.15, 0.03, 17.31], [2.82, 3.64, 17.43], [4.34, 0.79, 17.56], [0.58, 6.54, 17.65], [6.57, 3.7, 17.78], [4.91, 7.3, 17.89], [0.95, 2.31, 18.18], [1.86, 7.31, 18.26], [4.74, 2.14, 18.4], [3.47, 9.42, 18.47], [6.97, 5.98, 18.73], [0.53, 9.56, 19.66], [4.01, 6.12, 19.93], [2.77, 3.71, 20.0], [5.63, 8.26, 20.13], [6.54, 3.55, 20.2], [2.59, 8.23, 20.49], [0.94, 2.17, 20.61], [6.92, 9.0, 20.75], [3.15, 5.06, 20.84], [4.69, 2.24, 20.98], [6.34, 5.83, 21.1], [2.83, 0.81, 21.35], [1.85, 5.8, 21.44], [6.51, 0.65, 21.61], [0.28, 7.9, 21.61], [4.25, 4.53, 21.94], [3.25, 7.99, 22.8], [7.09, 4.57, 23.05], [1.03, 2.24, 23.1], [5.64, 6.71, 23.41], [4.62, 2.13, 23.42], [1.23, 6.73, 23.68], [2.8, 0.62, 23.71], [4.37, 7.56, 23.95], [0.5, 3.54, 23.96], [6.59, 0.68, 24.1], [4.86, 4.34, 24.25], [0.92, 9.0, 24.37], [1.71, 4.44, 24.52], [4.76, 8.99, 24.61], [3.49, 6.55, 24.89], [6.91, 2.86, 24.97], [0.63, 15.47, 6.98], [3.93, 12.01, 7.26], [2.77, 19.16, 7.41], [5.67, 14.14, 7.53], [6.58, 19.15, 7.64], [2.7, 14.11, 7.82], [0.91, 17.75, 7.9], [6.99, 14.91, 8.02], [3.11, 10.9, 8.12], [4.74, 17.87, 8.32], [6.19, 11.77, 8.3], [2.89, 16.33, 8.6], [1.83, 11.68, 8.72], [6.57, 16.27, 8.87], [0.35, 13.84, 8.93], [4.26, 10.45, 9.23], [3.22, 13.95, 10.1], [7.19, 10.56, 10.4], [0.99, 17.84, 10.4], [5.61, 12.68, 10.57], [4.7, 17.66, 10.66], [1.1, 12.64, 10.91], [2.81, 16.26, 11.05], [4.33, 13.41, 11.2], [0.56, 19.17, 11.27], [6.57, 16.3, 11.41], [4.9, 10.26, 11.54], [0.97, 14.93, 11.81], [1.84, 10.23, 11.9], [4.74, 14.76, 12.03], [3.47, 12.35, 12.1], [6.97, 18.6, 12.36], [0.53, 12.5, 13.29], [4.03, 18.74, 13.55], [2.76, 16.34, 13.62], [5.65, 11.17, 13.76], [6.55, 16.17, 13.84], [2.6, 11.18, 14.13], [0.94, 14.78, 14.24], [6.92, 11.94, 14.37], [3.17, 17.69, 14.46], [4.69, 14.84, 14.59], [6.35, 18.45, 14.71], [2.8, 13.45, 14.99], [1.89, 18.45, 15.08], [6.51, 13.29, 15.21], [0.28, 10.89, 15.28], [4.28, 17.13, 15.54], [3.22, 11.03, 16.48], [7.22, 17.27, 16.74], [0.99, 14.87, 16.81], [5.61, 9.71, 16.94], [4.7, 14.71, 17.02], [1.15, 9.71, 17.31], [2.82, 13.32, 17.43], [4.34, 10.48, 17.56], [0.58, 16.22, 17.65], [6.57, 13.38, 17.78], [4.91, 16.98, 17.89], [0.95, 11.99, 18.18], [1.86, 16.99, 18.26], [4.74, 11.83, 18.4], [3.47, 19.1, 18.47], [6.97, 15.67, 18.73], [0.53, 19.24, 19.66], [4.03, 15.79, 19.92], [2.79, 13.38, 20.03], [5.67, 17.91, 20.14], [6.57, 13.22, 20.23], [2.6, 17.9, 20.47], [0.94, 11.84, 20.63], [6.94, 18.67, 20.75], [3.18, 14.74, 20.85], [4.7, 11.9, 20.99], [6.42, 15.53, 21.09], [2.81, 10.5, 21.39], [1.9, 15.47, 21.48], [6.53, 10.34, 21.62], [0.34, 17.62, 21.62], [4.31, 14.21, 21.93], [3.23, 17.71, 22.77], [7.26, 14.38, 23.14], [0.98, 11.95, 23.23], [5.74, 16.53, 23.23], [4.66, 11.83, 23.44], [1.3, 16.46, 23.74], [2.8, 10.28, 23.77], [4.42, 17.24, 23.83], [0.56, 13.3, 24.06], [6.59, 10.41, 24.15], [4.88, 14.07, 24.22], [0.96, 18.69, 24.44], [1.83, 14.05, 24.72], [4.73, 18.67, 24.55], [3.64, 16.08, 24.65], [6.89, 12.81, 25.1], [6.84, 7.62, 53.52], [2.82, 7.62, 53.51], [6.47, 9.81, 52.52], [3.19, 9.81, 52.51], [1.08, 13.45, 52.36], [1.08, 11.26, 52.33], [4.83, 7.37, 51.97], [4.83, 11.26, 51.39], [1.09, 7.94, 50.35], [1.08, 10.58, 49.89], [4.83, 8.05, 49.53], [4.83, 10.23, 49.45], [6.99, 13.35, 48.71], [2.68, 13.32, 48.69], [6.58, 10.9, 48.33], [3.09, 10.89, 48.33], [6.84, 7.67, 46.25], [2.82, 7.68, 46.25], [6.44, 10.1, 45.89], [3.25, 10.12, 45.88], [1.08, 13.47, 45.09], [1.08, 11.29, 45.05], [4.83, 7.33, 44.79], [4.86, 11.22, 44.31], [1.1, 7.99, 43.13], [1.09, 10.58, 42.65], [4.82, 8.06, 42.39], [4.83, 10.24, 42.34], [6.99, 13.35, 41.56], [2.68, 13.32, 41.55], [6.58, 10.9, 41.19], [3.09, 10.89, 41.18], [6.84, 7.67, 39.1], [2.82, 7.68, 39.1], [6.44, 10.1, 38.74], [3.25, 10.12, 38.73], [1.08, 13.47, 37.94], [1.08, 11.29, 37.9], [4.83, 7.33, 37.64], [4.86, 11.22, 37.16], [1.1, 7.99, 35.98], [1.09, 10.58, 35.5], [4.82, 8.06, 35.24], [4.83, 10.24, 35.19], [6.99, 13.35, 34.41], [2.68, 13.32, 34.4], [6.58, 10.9, 34.04], [3.09, 10.89, 34.03], [6.84, 7.67, 31.95], [2.82, 7.68, 31.95], [6.25, 10.11, 31.56], [3.23, 10.12, 31.59], [1.08, 13.44, 30.83], [1.0, 11.26, 30.89], [4.85, 7.46, 30.5], [4.72, 11.36, 30.02], [1.18, 7.84, 28.76], [1.3, 10.44, 28.56], [4.32, 8.2, 28.16], [4.7, 10.35, 28.07], [6.9, 13.14, 27.45], [2.46, 13.66, 26.85], [6.64, 10.64, 27.21], [3.03, 11.15, 26.88], [6.84, 1.17, 53.52], [2.82, 1.17, 53.51], [6.47, 3.36, 52.52], [3.19, 3.35, 52.51], [1.08, 7.0, 52.36], [1.08, 4.81, 52.33], [4.83, 0.92, 51.97], [4.83, 4.81, 51.39], [1.09, 1.49, 50.35], [1.08, 4.13, 49.89], [4.83, 1.6, 49.53], [4.83, 3.78, 49.45], [6.99, 6.9, 48.71], [2.68, 6.87, 48.69], [6.58, 4.44, 48.33], [3.09, 4.44, 48.33], [6.84, 1.21, 46.25], [2.82, 1.22, 46.25], [6.44, 3.65, 45.89], [3.25, 3.67, 45.88], [1.08, 7.02, 45.09], [1.08, 4.84, 45.05], [4.83, 0.88, 44.79], [4.86, 4.76, 44.31], [1.1, 1.54, 43.13], [1.09, 4.12, 42.65], [4.82, 1.6, 42.39], [4.83, 3.78, 42.34], [6.99, 6.9, 41.56], [2.68, 6.87, 41.55], [6.58, 4.44, 41.19], [3.09, 4.44, 41.18], [6.84, 1.21, 39.1], [2.82, 1.22, 39.1], [6.44, 3.65, 38.74], [3.25, 3.67, 38.73], [1.08, 7.02, 37.94], [1.08, 4.84, 37.9], [4.83, 0.88, 37.64], [4.86, 4.76, 37.16], [1.1, 1.54, 35.98], [1.09, 4.12, 35.5], [4.82, 1.6, 35.24], [4.83, 3.78, 35.19], [6.99, 6.9, 34.41], [2.68, 6.87, 34.4], [6.58, 4.44, 34.04], [3.09, 4.44, 34.03], [6.84, 1.21, 31.95], [2.82, 1.22, 31.95], [6.36, 3.67, 31.6], [3.19, 3.65, 31.6], [1.09, 6.99, 30.79], [1.04, 4.81, 30.72], [4.82, 0.9, 30.46], [4.74, 4.81, 30.07], [1.18, 1.58, 28.89], [1.05, 4.23, 28.24], [5.35, 1.69, 28.07], [4.88, 3.84, 28.1], [6.47, 7.14, 28.01], [2.65, 6.51, 27.08], [6.47, 4.89, 27.02], [3.1, 4.0, 26.84], [6.84, 14.08, 53.52], [2.82, 14.08, 53.51], [6.47, 16.26, 52.52], [3.19, 16.26, 52.51], [1.08, 0.54, 52.36], [1.08, 17.72, 52.33], [4.83, 13.83, 51.97], [4.83, 17.72, 51.39], [1.09, 14.4, 50.35], [1.08, 17.04, 49.89], [4.83, 14.51, 49.53], [4.83, 16.69, 49.45], [6.99, 0.44, 48.71], [2.68, 0.41, 48.69], [6.58, 17.35, 48.33], [3.09, 17.35, 48.33], [6.84, 14.12, 46.25], [2.82, 14.13, 46.25], [6.44, 16.55, 45.89], [3.25, 16.58, 45.88], [1.08, 0.56, 45.09], [1.08, 17.74, 45.05], [4.83, 13.79, 44.79], [4.86, 17.67, 44.31], [1.1, 14.45, 43.13], [1.09, 17.03, 42.65], [4.82, 14.51, 42.39], [4.83, 16.69, 42.34], [6.99, 0.44, 41.56], [2.68, 0.41, 41.55], [6.58, 17.35, 41.19], [3.09, 17.35, 41.18], [6.84, 14.12, 39.1], [2.82, 14.13, 39.1], [6.44, 16.55, 38.74], [3.25, 16.58, 38.73], [1.08, 0.56, 37.94], [1.08, 17.74, 37.9], [4.83, 13.79, 37.64], [4.86, 17.67, 37.16], [1.1, 14.45, 35.98], [1.09, 17.03, 35.5], [4.82, 14.51, 35.24], [4.83, 16.69, 35.19], [6.99, 0.44, 34.41], [2.68, 0.41, 34.4], [6.58, 17.35, 34.04], [3.09, 17.35, 34.03], [6.84, 14.12, 31.95], [2.82, 14.13, 31.95], [6.42, 16.55, 31.58], [3.37, 16.57, 31.54], [1.08, 0.55, 30.84], [1.13, 17.74, 30.86], [4.84, 13.99, 30.36], [4.94, 17.65, 29.91], [1.01, 14.35, 28.84], [0.97, 16.84, 28.5], [4.67, 14.55, 27.86], [4.75, 16.76, 27.88], [7.32, 19.33, 27.66], [3.22, 0.49, 27.98], [6.59, 17.24, 26.75], [2.92, 17.61, 27.07]], "largest_force_eV_per_A": 0.024}, "run_times": ["structure search with the learned potential PET-MAD and D3 (384 atoms): 1,023 s on 16 vCPUs (AMD EPYC).", "r²SCAN+rVV10 potentials and edges of a bulk crystal in our DFT code, 2 runs (16 to 32 atoms): 13 to 19 s each on 16 vCPUs (AMD EPYC, Intel Xeon).", "HSE06 band edges of a bulk crystal in our DFT code (32 atoms): 12 s on 60 vCPUs (AMD EPYC).", "HSE06 band edges of a bulk crystal in our DFT code (16 atoms): 12 s on 16 vCPUs (Intel Xeon).", "r²SCAN+rVV10 relaxation of a slab in our DFT code (384 atoms): 2,257 s on 60 vCPUs (Intel Xeon).", "r²SCAN+rVV10 single point of a slab in our DFT code (384 atoms): 647 s on 60 vCPUs (AMD EPYC).", "r²SCAN+rVV10 relaxation of a slab in our DFT code, 2 runs (192 atoms): 298 to 433 s each on 16 vCPUs (AMD EPYC).", "r²SCAN+rVV10 single point of a slab in our DFT code, 2 runs (192 atoms): 297 to 340 s each on 16 vCPUs (AMD EPYC)."]}